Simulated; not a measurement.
{"formula": "RaSeS2", "space_group": "P-42_1m", "property": "orbital make-up of the electronic states", "method": {"name": "r²SCAN+rVV10, with Löwdin's projections of the states", "program": "our DFT code", "known_error": "In our tests on 61 crystals, our DFT code and VASP agreed within 0.05 eV on a centre and 1 point on a share nine times in ten, but another choice of orbitals often changes a share by 10 to 60% of itself, and typically moves a centre by 0.1 eV, or by 0.3 for an early metal's d and 0.7 for a metal's p."}, "notes": ["Our DFT code projects the states on free atoms' orbitals, made orthogonal by Löwdin's method, and our own script averages over energy, so counts and shares are approximate.", "A shell's centre is the mean energy of the middle 80% of its filled states, over all its element's atoms, and its marks are the means around their 10% and 90% points. Its count includes its share of the bonds, so a formally empty shell has one too.", "Energies are from the valence-band top, and states are counted down to −17 eV. A shell may have gaps between its marks, so its centre is a mean and needn't be a level. Weight in a distant band can pull a mark far out, and the centre too.", "The shares of the highest filled and the lowest empty state are means over any states that are degenerate with them. Those within 0.3 eV can differ, since a flatter band nearby can outweigh that state.", "The rest of the states lies in shells that aren't named, such as most elements' outer s, or in no orbital, as between the atoms. Most metals' empty p shells aren't projected on, so their neighbours' counts and shares take in part of that weight.", "The empty d shell of Ra is projected on for the shares, and not for the counts.", "The d shell of Ra is wide enough to take in part of the neighbours' states, so its weight in the filled states can be too high.", "These states are calculated without spin–orbit coupling, which would split Se 4p.", "The remaining notes are on the crystal's structure and ground state.", "Nearly all the compounds of Ra from which the hull is built are copies of like elements' compounds, so a missing competing phase is likelier than usual.", "The gap in r²SCAN+rVV10 is typically 20 to 30% too narrow, by our tests."], "structure": {"cell": {"a": 7.181, "c": 4.197}, "sites": [["Ra", "2a", 0, 0, 0], ["Se", "2c", 0, 0.5, 0.1887], ["S", "4e", 0.1822, 0.6822, 0.4856]], "relaxed_in": "r²SCAN+rVV10", "starting_structure": "a guess, made by putting other elements into another crystal's structure, with its cell estimated from like compounds, by learned potentials and a fit to DFT's volumes"}, "values": {"filled_shells": {"Se 4p": {"electrons_per_atom": 4.1, "centre_eV": null, "lower_mark_eV": null, "upper_mark_eV": -0.4}, "S 3p": {"electrons_per_atom": 4.8, "centre_eV": -2.36, "lower_mark_eV": -5.8, "upper_mark_eV": -0.7}}, "shares_within_0.3_eV_of_the_valence_band_top_percent": {"S 3p": 55, "Se 4p": 34, "Ra 6d": 8, "the rest": 3}, "shares_within_0.3_eV_of_the_conduction_band_bottom_percent": {"S 3p": 39, "Se 4p": 27, "Ra 6d": 15, "the rest": 19}, "shares_of_the_highest_filled_state_percent": {"S 3p": 59, "Se 4p": 37, "the rest": 4}, "shares_of_the_lowest_empty_state_percent": {"S 3p": 36, "Se 4p": 24, "Ra 6d": 21, "the rest": 19}}, "ground_state": {"method": "r²SCAN+rVV10", "program": "our DFT code", "energy_above_hull_meV_per_atom": 0, "magnetic_order": "none"}, "notes_on_the_results": {"notes": ["Part of Se 4p lies far down, among the s bands, which pull its lower mark down to −9.0 eV, and can pull its centre too, which comes out at −3.57 eV, so neither is given as a value."]}, "run_times": {"this_property": ["Our DFT code, r²SCAN+rVV10 single point with density of states, 2 runs (8 atoms, 96 k-points, 832-point k-mesh for the density of states): 13 to 33 s each on 16 vCPUs.", "Of these, the runs added for the analysis of the shells (methods run: r²SCAN+rVV10) used 8.8 vCPU-minutes.", "Of these, the runs added for the analysis of the band edges (methods run: r²SCAN+rVV10) used 3.5 vCPU-minutes.", "A calculation may also rest on runs that weren't added for it."]}}